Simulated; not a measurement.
{"title": "Hf dissolved in Ta₂AlC", "series": ["Guests in Ta₂AlC, on the Al site", "Guests in Ta₂AlC, on the Ta site", "Hf in conducting carbides, on a metal's site"], "method": "Plane-wave PAW DFT in our DFT code, in a neutral periodic cell of the ideal crystal, of fixed size, at 0 K, with no zero-point energy or spin–orbit coupling. The learned potential PET-OMat-S 1.0 proposed starting structures, and gives none of the values. r²SCAN relaxed them with quicker settings: a 2×2×2 k-mesh, a smearing of 0.2 eV, coarser grids, larger cores for a host's late metals, and plane waves that fade out around 390 eV. r²SCAN's energies are single points at those structures, on a 6×6×5 mesh (interpolated from a coarser one) with that cutoff at 390 eV and a search for lower electronic and magnetic states, and are extrapolated from a smearing of 0.1 eV to none. PBEsol, RPBE and optB86b-vdW gave single points on the coarse mesh, with spin only where r²SCAN has moments and with those structures stretched to each one's own lattice, and take r²SCAN's correction for the mesh. Tantalum has 13 valence electrons.", "definitions": "A solution energy is that of putting one guest atom in the crystal, and is positive where that costs energy. The guest comes from hexagonal close-packed Hf. A removed host atom joins its own pure element (body-centred cubic Ta; face-centred cubic Al; diamond), so energies for different sites aren't for one equilibrium. A relaxation volume is by how much the defect would swell the crystal at a fixed shape (which the bulk modulus also assumes), from the cell's pressure. The strain energy is roughly what that swelling would take off the solution energy, and hasn't been taken off.", "known_errors": "These solution energies haven't been checked against measurements. In tests, a final mesh 1.6 times as dense moved 9 solution energies by 0.03 eV on average (0.9% of their size, and 0.06 eV at most). Cells of twice the size moved 15 solution energies by 0.05 eV on average (1.4% of their size, and 0.19 eV at most). VASP in our DFT code's place moved 9 solution energies by 0.01 eV on average (0.3% of their size, and 0.03 eV at most).", "host": {"name": "Ta₂AlC", "structure": "layered MAX phase", "space_group": "P6_3/mmc (194)", "r²SCAN lattice constants, Å": [3.076, 3.076, 13.93], "r²SCAN bulk modulus, GPa": 205, "supercell": "128 sites, at least 12.3 Å from their images", "formation energy, eV per atom": {"r²SCAN": -0.62, "PBEsol": -0.58, "RPBE": -0.56, "optB86b-vdW": -0.57}}, "sites": {"on the Ta site": {"solution energy, eV": {"against pure Ta": {"r²SCAN": -0.5, "PBEsol": -0.43, "RPBE": -0.41, "optB86b-vdW": -0.46}}, "agreement": "r²SCAN, PBEsol, RPBE and optB86b-vdW put it from -0.50 to -0.41 eV, a spread of 18% of r²SCAN's value.", "in r²SCAN": {"guest's nearest atoms' distances, Å": {"C": [2.22, 2.23, 2.23], "Al": [2.86, 2.86, 2.86]}, "guest's moment, μB": 0.0, "relaxation volume, Å³": 3.4, "those distances in the perfect crystal, Å": {"C": [2.18, 2.18, 2.18]}, "guest's distance from the site, Å": 0.06, "largest move of a host atom, Å": 0.06, "strain energy of the fixed cell, eV": 0.0, "atoms around the guest (x y z from it, Å)": "C 0.00 -1.79 -1.32; C 1.56 0.91 -1.32; C -1.56 0.91 -1.32; Al -1.59 -0.91 2.19; Al 1.59 -0.91 2.19; Al 0.00 1.84 2.19; Ta 3.09 0.00 -0.06; Ta 1.55 2.67 -0.06; Ta -3.09 0.00 -0.06; Ta -1.55 2.67 -0.06; Ta -1.54 -2.68 -0.06; Ta 1.54 -2.68 -0.06; Ta -1.54 -0.87 -2.57; Ta 1.54 -0.87 -2.57; Ta 0.00 1.79 -2.57"}}, "on the Al site": {"solution energy, eV": {"against pure Al": {"r²SCAN": 0.74, "PBEsol": 0.78, "RPBE": 0.75, "optB86b-vdW": 0.78}}, "agreement": "r²SCAN, PBEsol, RPBE and optB86b-vdW put it from 0.74 to 0.78 eV, a spread of 5% of r²SCAN's value.", "in r²SCAN": {"guest's nearest atoms' distances, Å": {"Ta": [2.91, 2.91, 2.91, 2.91, 2.91, 2.91], "Al": [3.05, 3.05, 3.05, 3.05, 3.06, 3.06]}, "guest's moment, μB": 0.0, "relaxation volume, Å³": 7.5, "those distances in the perfect crystal, Å": {"Ta": [2.85, 2.85, 2.85, 2.85, 2.85, 2.85], "Al": [3.08, 3.08, 3.08, 3.08, 3.08, 3.08]}, "guest's distance from the site, Å": 0.01, "largest move of a host atom, Å": 0.07, "strain energy of the fixed cell, eV": 0.02, "atoms around the guest (x y z from it, Å)": "Ta 0.00 -1.79 2.29; Ta 0.00 -1.79 -2.29; Ta -1.55 0.90 -2.29; Ta -1.55 0.90 2.29; Ta 1.55 0.90 -2.29; Ta 1.56 0.90 2.29; Al -1.48 -2.66 0.00; Al -3.05 0.06 0.00; Al 1.48 -2.66 0.00; Al 3.05 0.06 0.00; Al -1.57 2.63 0.00; Al 1.57 2.63 0.00"}}}, "run_times": ["r²SCAN relaxation of the perfect supercell, in our DFT code (128 atoms): 80 s on 16 vCPUs (AMD EPYC).", "r²SCAN single points at the full cutoff, on the fine mesh with a search for lower electronic states, and on the coarse mesh, in our DFT code (128 atoms): 468 s on 32 vCPUs (AMD EPYC).", "single points in PBEsol, RPBE, optB86b-vdW, in our DFT code (128 atoms): 204 s on 8 vCPUs (AMD EPYC).", "relaxations of a reference crystal or molecule in each functional, in our DFT code, 10 runs (1 to 8 atoms): 4 to 43 s each on 8 vCPUs (AMD EPYC, Intel Xeon).", "a search for single sites' forms with the learned potential PET-OMat-S 1.0, which only proposes structures, 2 runs (128 atoms): 95 s each on 4 vCPUs (AMD EPYC, Intel Xeon).", "r²SCAN relaxations of one site, in our DFT code, 2 runs (128 atoms): 105 to 142 s each on 8 vCPUs (AMD EPYC 9755).", "r²SCAN single points at the full cutoff, on the fine mesh with a search for lower electronic states, and on the coarse mesh, in our DFT code, 2 runs (128 atoms): 31 to 33 s each on one H100.", "single points in PBEsol, RPBE, optB86b-vdW, in our DFT code, 2 runs (128 atoms): 11 s each on one H100."]}